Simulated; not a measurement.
{"formula": "FrNb3O8", "space_group": "Cmcm", "property": "orbital make-up of the electronic states", "method": {"name": "r²SCAN, with Löwdin's projections of the states", "program": "our DFT code", "known_error": "In our tests on 61 crystals, our DFT code and VASP agreed within 0.05 eV on a centre and 1 point on a share nine times in ten, but another choice of orbitals often changes a share by 10 to 60% of itself, and typically moves a centre by 0.1 eV, or by 0.3 for an early metal's d and 0.7 for a metal's p."}, "notes": ["Our DFT code projects the states on free atoms' orbitals, made orthogonal by Löwdin's method, and our own script averages over energy, so counts and shares are approximate.", "A shell's centre is the mean energy of the middle 80% of its filled states, over all its element's atoms, and its marks are the means around their 10% and 90% points. Its count includes its share of the bonds, so a formally empty shell has one too.", "What a shell has below the lowest energy that is counted, as in the 2s bands of N, O and F, is left out, so its count can be short.", "Energies are from the valence-band top, and states are counted down to −12 eV. A shell may have gaps between its marks, so its centre is a mean and needn't be a level. Weight in a distant band can pull a mark far out, and the centre too.", "The shares of the highest filled and the lowest empty state are means over any states that are degenerate with them. Those within 0.3 eV can differ, since a flatter band nearby can outweigh that state.", "The rest of the states lies in shells that aren't named, such as most elements' outer s, or in no orbital, as between the atoms. Most metals' empty p shells aren't projected on, so their neighbours' counts and shares take in part of that weight.", "The values leave out spin–orbit coupling.", "The remaining notes are on the crystal's structure and ground state.", "Nearly all the compounds of Fr from which the hull is built are copies of like elements' compounds, so a missing competing phase is likelier than usual.", "In a wide-gap oxide of Ti, V, Nb, Ta, Mo or W, the gap in r²SCAN is typically 0 to 15% below the measured edge of absorption, by our tests."], "values": {"filled_shells": {"Nb 4d": {"electrons_per_atom": 2.5, "centre_eV": -3.24, "lower_mark_eV": -4.8, "upper_mark_eV": -1.5}, "O 2p": {"electrons_per_atom": 4.8, "centre_eV": -2.04, "lower_mark_eV": -4.4, "upper_mark_eV": -0.5}}, "shares_within_0.3_eV_of_the_valence_band_top_percent": {"O 2p": 96, "Nb 4d": 1, "the rest": 2}, "shares_within_0.3_eV_of_the_conduction_band_bottom_percent": {"Nb 4d": 95, "O 2p": 5, "the rest": 1}, "shares_of_the_highest_filled_state_percent": {"O 2p": 97, "Nb 4d": 1, "the rest": 2}, "shares_of_the_lowest_empty_state_percent": {"Nb 4d": 97, "O 2p": 2}}, "structure": {"cell": {"a": 3.818, "b": 22.838, "c": 9.205}, "sites": [["Fr", "4c", 0, 0.0102, 0.25], ["Nb", "4c", 0, 0.7553, 0.25], ["Nb", "8f", 0, 0.3579, 0.0625], ["O", "4c", 0, 0.2794, 0.25], ["O", "4c", 0, 0.3977, 0.25], ["O", "8f", 0, 0.1662, 0.5953], ["O", "8f", 0, 0.2948, 0.5967], ["O", "8f", 0, 0.4205, 0.5461]], "relaxed_in": "r²SCAN", "starting_structure": "a guess, made by putting other elements into another crystal's structure, with its cell estimated from like compounds, by learned potentials and a fit to DFT's volumes"}, "ground_state": {"method": "r²SCAN", "program": "our DFT code", "energy_above_hull_meV_per_atom": 10, "magnetic_order": "none"}, "run_times": {"this_property": ["Our DFT code, r²SCAN single point with density of states (24 atoms, 147 k-points, 1,350-point k-mesh for the density of states): 3.9 min on 16 vCPUs (Intel Xeon)."]}}